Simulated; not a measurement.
{"formula": "CmAlH6", "space_group": "R-3m", "property": "magnetic ground state among collinear orders", "method": {"name": "r²SCAN", "program": "dft", "known_error": "On compounds of Ce, Yb and the actinides in our tests, it told rightly whether a magnet has a net moment or is an antiferromagnet in 29 of 41, and gave moments to 30 of 43 that have no magnetic order."}, "notes": ["The moments are spins alone, and a site's is that within a sphere whose radius is about 0.4 of its atom's shortest bond.", "The values with spin–orbit coupling rest on a further run, with no atom moved and the spins started along c. All the others leave it out.", "Nearly all the compounds of Cm from which the hull is built are copies of like elements' compounds, so a missing competing phase is likelier than usual.", "The gap in r²SCAN is typically 20 to 30% too narrow, by our tests.", "With spin–orbit coupling a gap in r²SCAN is usually too narrow, so it needn't be nearer the real one than the gap without."], "caution": "Some of these results are doubtful; see the notes after them.", "values": {"magnetic_order": "antiferromagnetic", "kind_of_order_is_decided_in_this_method": true, "net_moment_μB_per_formula_unit": 0.0, "site_moments_μB": {"Cm": [6.36, -6.36]}, "with_spin_orbit": {"sizes_of_spin_moments_μB": {"Cm": 6.18}}, "without_it_on_the_same_k_points": {"sizes_of_spin_moments_μB": {"Cm": 6.36}}, "list_of_orders": [{"order": "the ground state's order (spins opposed in all of the Cm–Cm pairs at 4.19 Å)", "energy_meV_per_magnetic_atom": -9.9}, {"order": "spins opposed in half of the Cm–Cm pairs at 4.19 Å", "energy_meV_per_magnetic_atom": -8.2}, {"order": "spins opposed in 1/3 of the Cm–Cm pairs at 4.19 Å", "energy_meV_per_magnetic_atom": -6.6}, {"order": "spins opposed in 2/3 of the Cm–Cm pairs at 4.19 Å", "energy_meV_per_magnetic_atom": -6.6}, {"order": "parallel spins", "energy_meV_per_magnetic_atom": 0}]}, "structure": {"cell": {"a": 6.339, "c": 6.102}, "sites": [["Cm", "3a", 0, 0, 0], ["Al", "3b", 0, 0, 0.5], ["H", "18h", 0.1205, 0.8795, 0.6791]], "relaxed_in": "r²SCAN", "starting_structure": "a guess, made by putting other elements into another crystal's structure, with its cell estimated from like compounds, by learned potentials and a fit to DFT's volumes"}, "ground_state": {"method": "r²SCAN", "program": "dft", "energy_above_hull_meV_per_atom": 4}, "notes_on_the_results": {"notes": ["By their coarse meshes of k-points, the list's energies can be several meV off.", "Spins are opposed in all of the Cm–Cm pairs at 4.19 Å and in none at 5.47 Å. The spins form alternating (001) layers, 2.0 Å apart.", "This is the lowest state found from five collinear starts. The list's distances and energies, per Cm, are from rougher runs with fewer k-points, on the structure relaxed from parallel spins. With the full k-points, and relaxed only where that promised a gain, this state lies 9.4 meV per Cm below parallel spins. Relaxing this order promised next to no gain, so its structure is the one to which the parallel start relaxed."]}}